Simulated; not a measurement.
{"reaction": "WCl5 + Si(OH)(NH2)3 → W(OSi(NH2)3)Cl4 + HCl", "site": "Si(OH)(NH2)3 stands for a silanol on nitride. The surface is silicon nitride.", "what": "Exchange. It breaks W–Cl and H–O, and makes W–O and H–Cl.", "about": "In area-selective deposition, unwanted growth often starts at a few sites or flaws of the surface that should stay bare. This is one first reaction at such a site, of a precursor, a fragment of one, an inhibitor, a co-reactant or a by-product. The second reactant is a small molecule that stands for one site of a surface, and its other groups only cap the bonds that would go on into the solid. It's free in the gas, so it lacks the solid's stiffness, crowding and neighbouring sites, and a cap that bends round and binds can set a value or a trend. Each molecule is taken as a monomer, though some dimerise, as many of Al's do. The entropies and rates are those of two free molecules, so they don't give a chance of sticking to a surface. The reaction was listed by rule, so the same pair may react faster in another way, and its molecules may never have been made. A complex may be held by a cap, and needn't be the lowest. Formulas show which atoms were joined at the start, and no multiple bonds.", "method": {"program": "PySCF 2.15.1, in Gaussian basis sets with density fitting. Elements beyond Kr have scalar-relativistic core potentials, and lighter ones no relativity.", "search": "The learned potential OrbMol-v2 searched each molecule's shapes, conformers and spins. It sought the path from random guesses with the bonds half made, and by drawing the free molecules together, and followed each saddle down on both sides. Isomers of one complex are taken to interconvert freely.", "structures": "The lowest few forms of each molecule and the lowest path's saddles were relaxed in ωB97X-D3(BJ), in def2-TZVP with def2-SVP on C and H. So were that path's intermediates, and the reactants' complex and the deepest one where the potential binds them by over 34 kJ/mol, in one whole spin. That functional also gave the harmonic vibrations (by finite differences), the dipoles, the Mayer bond orders and the Hirshfeld charges, whose free atoms are spherical, spin-restricted Hartree–Fock ones.", "energies": "Single points on those structures in def2-TZVPD, with no counterpoise correction. ωB97M-V is the main method, and each molecule has the spin that is lowest in it. Open shells are unrestricted, and so is a singlet saddle, pair's complex or molecule with a partly filled d shell, where ωB97X-D3(BJ) finds that lower. Those states were tested for stability only in that functional, from which the others start. The d⁰ molecules of Cr, Ru and Os were tested too, unless a doubt says otherwise, but are taken as open shells only where all four functionals prefer that by 8 kJ/mol or more, since exact exchange favours it. Other singlet molecules are restricted and untested. r²SCAN has no exact exchange, and usually puts barriers too low. Spin–orbit coupling is left out, but for the levels of free O, OH and halogen atoms, which are from separate first-order PBE0 runs in our DFT code.", "thermal_terms": "Ideal gases at 1 bar, of rigid rotors with unscaled harmonic vibrations, each in one conformer. The entropy of modes under about 100 cm⁻¹ is damped by Grimme's formula. All the methods share these terms.", "rates": "Transition-state theory from the free reactants over each saddle, with Eckart's tunnelling. That is in series with their meeting, as hard spheres 5 Å across, and with the products' parting, by detailed balance with such a meeting (or for a single product, with its falling apart at kT/h). They're forward rates, in the limit of high pressure, with any complex in a steady state. An error of 10 kJ/mol changes one eightfold at 300 °C. The shared entropies' error can be tenfold too, and isn't in the spread."}, "known_errors": ["Against measurements on small molecules, ωB97M-V missed three of our five marks. Its reaction enthalpies are off by 7 kJ/mol on average (8%) in 27 cases with no transition metal, which passed, and by 20 (24%) in 14 with one, which missed. Its 16 rates of abstraction are off threefold on average, which passed. Its 12 other rates are off twentyfold, and their changes between like cases by 106%, which missed. The worst are its only two of transition metals: Ti(NMe2)4 with NH3 is ten million times too slow, for no known reason, and Fe(CO)4 with H2, which changes spin, 20,000 times too fast. Its 20 activation energies are off by 7 kJ/mol (42%), which missed. In that order CCSD(T), which lacks that Ti case, is off by 6%, 16%, elevenfold, eightfold and 21%. Four more cases have no calculated rate. Nearly all the rates are of silanes and germanes, and none is of Mo, W, Ru, Rh or Ir, nor of an exchange between centres, a silylation, an addition to an oxo or a transfer of O.", "In 47 random cases with a rate, most of them small, a separate search from other random starts gave one over ten times higher in 1 (2%), by 300,000 times, and over ten times lower in 2.", "DFT refines only the potential's lowest saddle for a stage, unless that fails. ", "No site's model was checked against a measurement on a surface. So a small difference between two sites may be chance."], "molecules": {"WCl5": {"spin": "doublet", "reacting_bonds": ["W–Cl 2.30 Å, order 1.10"], "charges_e": ["W +0.51"], "dipole_D": 0.77, "symmetry_number": 6}, "Si(OH)(NH2)3": {"spin": "singlet", "reacting_bonds": ["H–O 0.96 Å, order 0.94"], "dipole_D": 1.44, "symmetry_number": 1}, "W(OSi(NH2)3)Cl4": {"search": "This form is from a further search, which drew its ligands' loose donor atoms to the metal. It's 46 kJ/mol under the first search's in ωB97M-V, from which the path was sought.", "spin": "doublet", "reacting_bonds": ["W–O 1.86 Å, order 1.15"], "charges_e": ["W +0.55"], "dipole_D": 7.65, "symmetry_number": 1}, "HCl": {"spin": "singlet", "reacting_bonds": ["H–Cl 1.28 Å, order 0.99"], "dipole_D": 1.26, "symmetry_number": 1}}, "reaction_enthalpy_at_298_K_kJ_mol": {"ωB97M-V": -114.4, "PW6B95-D3(BJ)": -103.7, "PBE0-D3(BJ)": -101.9, "r²SCAN-D4": -103.0, "range": "12.5 kJ/mol, 12% of their mean size", "signs": "agree"}, "of_which_zero_point_kJ_mol": -4.0, "reaction_entropy_at_298_K_J_mol_K": -48.3, "ωB97M-V_reaction_free_energy_at_1_bar_kJ_mol": {"100 °C": -96.1, "200 °C": -90.9, "300 °C": -85.6, "400 °C": -80.3}, "paths": [{"whole_spin": "doublet", "tries": 288, "path": "The lowest that one search found. A lower one may exist.", "another_search": "Those tries were in two searches, of which the other gave a path that DFT didn't confirm whole.", "stages": [{"saddle_between": "the reactants' complex and the products' complex, by descents on the potential, whose saddle is like this one", "imaginary_mode_cm-1": "979i", "enthalpy_over_the_free_reactants_at_298_K_kJ_mol": {"ωB97M-V": -29.0, "PW6B95-D3(BJ)": -26.1, "PBE0-D3(BJ)": -31.3, "r²SCAN-D4": -35.5, "range": "9.4 kJ/mol, 31% of their mean size", "signs": "agree"}, "of_which_zero_point_kJ_mol": -11.3, "entropy_at_298_K_J_mol_K": -178.3, "parting": ["W–Cl 2.62 Å, order 0.49", "H–O 1.29 Å, order 0.30"], "forming": ["W–O 1.93 Å, order 0.87", "H–Cl 1.48 Å, order 0.61"], "charge_on_the_first_reactants_atoms_e": -0.14, "spin_on_them": 1.0, "structure_Å": "W 0.00 0.00 0.00; Cl -0.30 1.03 2.39; Cl -2.24 -0.03 -0.03; Cl 0.04 -2.15 0.92; Cl 0.07 2.14 -0.86; Cl 0.56 -0.85 -2.00; N 4.29 0.60 1.18; H 5.21 0.46 1.56; H 4.22 1.43 0.62; Si 3.12 -0.62 1.16; N 3.29 -1.78 -0.05; H 2.59 -2.48 -0.24; H 3.87 -1.59 -0.86; N 2.98 -1.36 2.68; H 2.66 -2.31 2.75; H 2.79 -0.83 3.51; O 1.70 0.32 0.85; H 1.07 0.81 1.86"}], "lowest_complexes_found": [{"what": "the reactants' complex", "enthalpy_over_the_free_reactants_at_298_K_kJ_mol": {"ωB97M-V": -129.8, "PW6B95-D3(BJ)": -128.5, "PBE0-D3(BJ)": -129.3, "r²SCAN-D4": -124.2, "range": "5.6 kJ/mol, 4% of their mean size", "signs": "agree"}, "entropy_at_298_K_J_mol_K": -187.3, "parting": ["W–Cl 2.35 Å, order 0.98", "H–O 0.97 Å, order 0.91"], "forming": ["W–O 3.89 Å, order 0.00", "H–Cl 2.48 Å, order 0.04"], "other_bonds_between_the_two": ["W–N 2.25 Å, order 0.52"], "charge_on_the_first_reactants_atoms_e": -0.2, "spin_on_them": 0.98}]}], "rates": {"°C": [100, 200, 300, 400], "log10_rate_constant_cm3_per_molecule_and_s": {"ωB97M-V": [-11.8, -12.5, -13.0, -13.3], "PW6B95-D3(BJ)": [-12.2, -12.8, -13.2, -13.5], "PBE0-D3(BJ)": [-11.4, -12.3, -12.8, -13.1], "r²SCAN-D4": [-10.9, -11.8, -12.4, -12.8], "range": [1.3, 1.0, 0.8, 0.7]}, "ωB97M-V_log10_chance_per_collision": [-2.2, -3.0, -3.5, -3.8], "ωB97M-V_limited_at_300_°C_by": "a saddle", "ωB97M-V_tunnelling_factor_at_the_highest_saddle": [1.0, 1.0, 1.0, 1.0]}, "doubts": ["An open 5d shell has strong spin–orbit coupling, which is left out, and can move these energies by tens of kJ/mol.", "Some of these results are doubtful; see the notes after them."], "notes_on_the_results": {"doubts": ["In the product the new group has bent back and binds the metal again (W–N 2.27 Å, order 0.49), which lowers its enthalpy and entropy. A surface may not allow that, unless it's by a neighbouring group of the site itself.", "Its highest saddle lies below the free reactants in electronic energy, where transition-state theory overstates the rate. No barrier was sought on the way into the complex before it."]}, "run_times": ["search over shapes, conformers and spins, with the learned potential OrbMol-v2, 4 runs (2 to 16 atoms): 10 to 80 s each on 4 vCPUs (AMD EPYC, Intel Xeon).", "ωB97X-D3(BJ) relaxations and vibrations, and single points in four functionals, in PySCF, 3 runs (6 to 16 atoms): 1,793 to 9,408 s each on 16 vCPUs (AMD EPYC).", "ωB97X-D3(BJ) relaxations and vibrations, and single points in four functionals, in PySCF (12 atoms): 212 s on 8 vCPUs (AMD EPYC).", "ωB97X-D3(BJ) relaxations and vibrations, and single points in four functionals, in PySCF (2 atoms): 8 s on 4 vCPUs (AMD EPYC).", "search for a reaction's path, with the learned potential OrbMol-v2, 2 runs (18 atoms): 733 to 788 s each on 16 vCPUs (AMD EPYC).", "ωB97X-D3(BJ) saddle search and vibrations, and single points in four functionals, in PySCF (18 atoms): 5,024 s on 16 vCPUs (AMD EPYC).", "ωB97X-D3(BJ) relaxation of a complex, its vibrations, and single points in four functionals, in PySCF, 2 runs (18 atoms): 7,756 to 7,848 s each on 16 vCPUs (AMD EPYC).", "ωB97X-D3(BJ) single points along a path, in PySCF (18 atoms): 4,403 s on 16 vCPUs (AMD EPYC).", "search for forms with a further donor on the metal, with the learned potential OrbMol-v2 (16 atoms): 41 s on 8 vCPUs (Intel Xeon)."]}